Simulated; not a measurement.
{"property": "how strain changes a point defect's energies", "host": "zinc-blende GaAs", "formula": "GaAs", "defect": "O on a site of As paired with Si on a site of Ga", "symbol": "O_As–Si_Ga", "method": "Plane-wave PAW DFT, in a supercell of 256 sites with one k-point away from Γ, Gaussian smearing of 0.01 eV and no symmetry, at 0 K and without vibrations, dispersion or spin–orbit coupling. Each charge starts from its own lowest site, structure and spin, which a search of many sites, rebonded shapes and random moves had found in r²SCAN and HSE06, without strain and with an older build. Other low shapes or spins were tried again here, and any that came lower was taken. HSE06 relaxed the atoms to 0.005 eV/Å without strain, and to 0.01 at each strain of the series. DD-r²SCAN and r²SCAN each moved the atoms again, without strain. Each method has its own lattice and elastic constants, and its cutoff's middle is 510 eV in HSE06, 570 eV in DD-r²SCAN and 570 eV in r²SCAN. DD-r²SCAN is a dielectric-dependent global hybrid on r²SCAN, whose 8.6% of exact exchange is the inverse of r²SCAN's optical permittivity. G₀W₀ gives only the slope of the host's gap, on r²SCAN's orbitals and lattice and among 6×6×6 k-points, and warned that its gap or screening isn't converged. Each relaxed cell was searched for lower electronic states. A strained one starts from the unstrained structure and magnetic order, so another form may come lower under strain. Dipoles come from the stress less the perfect supercell's, averaged over the defect's own symmetry. Charged formation energies have Kumagai and Oba's correction, with r²SCAN's static permittivity and its slope in the strain. Their dipoles take the band edge's own slope, in place of the program's estimated offset.", "known_error": "Against measurements, and as a share of their mean size, HSE06 missed the volumes of 12 dopants in Si, Ge, GaAs and diamond by 20% on average, the pressure shifts of 16 levels in Si, Ge, GaAs and InP by 19%, and the traceless dipoles of 6 defects in Si and diamond by 26%, with every clear sign right. Most of those levels' shifts are largely the band's own. No other host was checked, and so no oxide or nitride.", "definitions": "Strain and stress are positive in tension. The conventional cell's a lies along x and its b in the plane of x and y, and tensors are listed as xx, yy, zz, yz, xz and xy. The elastic dipole is minus the formation energy's slope in the strain, with the atoms' chemical potentials fixed. The relaxation volume is that energy's slope in the pressure, where 1 Å³ is 6.24 meV/GPa. It's the crystal's change of volume at a fixed number of sites. An atom's listed neighbours are only its nearest, and may leave out bonds that are over about a tenth longer. A charged defect's values depend on where its electrons go, and have the Fermi level tied to the valence band's top unless they name the conduction band. Where a strain splits either edge, dipoles and slopes take its mean, while the series takes the highest valence state and the lowest conduction one. Under biaxial strain the crystal is a film on the named plane with a free face, and under uniaxial stress a bar along the named direction with free sides, both by linear elasticity. Slopes are for the printed orientation under each equivalent plane or direction. The series takes at each sign the one that lowers the energy most, as if the defect could turn. Each charge is oriented and turned by itself, so the difference of two charges' printed slopes needn't be a level's.", "notes": ["By the search it can also take the charge -2, at which it wasn't strained."], "host_crystal": {"space_group": "F-43m", "a_b_c_Å": {"HSE06": [5.683, 5.683, 5.683], "DD-r²SCAN": [5.658, 5.658, 5.658], "r²SCAN": [5.668, 5.668, 5.668]}, "volume_per_atom_Å3": {"HSE06": 22.95, "DD-r²SCAN": 22.64, "r²SCAN": 22.76}, "bulk_modulus_GPa": {"HSE06": 72, "DD-r²SCAN": 75, "r²SCAN": 72}, "elastic_constants_in_HSE06_GPa": {"C11": 117, "C12": 50, "C44": 60}, "band_gap_eV": {"HSE06": 1.29, "DD-r²SCAN": 1.4, "r²SCAN": 0.96}, "gap_under_pressure_meV_per_GPa": {"HSE06": 118.0, "DD-r²SCAN": 113.3, "r²SCAN": 110.7, "G₀W₀": 123.9}, "dipole_to_add_per_unit_charge_for_the_conduction_band_in_HSE06_eV": [8.5, 8.5, 8.5, 0.0, 0.0, 0.0]}, "states": [{"charge": 2, "net_spin_μB": 0, "structure_in_HSE06": {"point_group_within_0.04_Å": "m", "in_words": "One Si has 1 O at 1.63 Å and 3 As at 2.39 to 2.49 Å, and lies 0.33 Å from a site of Ga, which in the perfect crystal has 4 neighbours at a mean 2.46 Å. One O has 1 Si at 1.63 Å and 1 Ga at 1.97 Å, and lies 0.86 Å from a site of As, which in the perfect crystal has 4 neighbours at a mean 2.46 Å. The host's other largest moves are Ga by 0.49 Å, Ga by 0.49 Å and Ga by 0.36 Å.", "nearest_atoms_Å": ["O -0.53 -0.53 -0.33", "Si 0.53 0.53 0.33", "Ga -1.84 -1.84 0.33", "As 2.12 -0.65 1.68", "As -0.65 2.12 1.68", "As 1.98 1.98 -1.07", "Ga 1.03 -2.38 -2.88", "Ga -2.38 1.03 -2.88"]}, "Bader_charges_and_volumes_in_HSE06": "Si +1.91 e and 11.0 Å³; O -1.55 e and 20.8 Å³; the perfect host's As -0.81 e and 29.4 Å³; the perfect host's Ga +0.81 e and 16.5 Å³", "elastic_dipole_eV": {"HSE06": [-2.7, -2.7, 2.9, 1.2, 1.2, -5.1], "DD-r²SCAN": [-2.7, -2.7, 2.7, 1.2, 1.2, -4.9], "r²SCAN": [-2.5, -2.5, 2.7, 1.1, 1.1, -4.7]}, "relaxation_volume_Å3": {"HSE06": -1.8, "DD-r²SCAN": -1.9, "r²SCAN": -1.7}, "relaxation_volume_with_the_Fermi_level_at_the_conduction_band_Å3": {"HSE06": 36.0, "DD-r²SCAN": 34.4, "r²SCAN": 33.8}, "slopes_of_the_formation_energy": {"meV_per_%_of_biaxial_strain": {"(0 0 1)": {"HSE06": 77, "DD-r²SCAN": 77, "r²SCAN": 73}, "(0 1 0), (1 0 0)": {"HSE06": -25, "DD-r²SCAN": -23, "r²SCAN": -23}}, "meV_per_%_of_strain_under_uniaxial_stress": {"[1 1 0]": {"HSE06": 90, "DD-r²SCAN": 88, "r²SCAN": 84}, "[1 -1 0]": {"HSE06": -14, "DD-r²SCAN": -12, "r²SCAN": -12}, "[1 0 -1], [0 1 -1]": {"HSE06": 0, "DD-r²SCAN": 0, "r²SCAN": 0}, "[0 1 1], [1 0 1]": {"HSE06": -24, "DD-r²SCAN": -23, "r²SCAN": -23}}}}, {"charge": 0, "net_spin_μB": 0, "structure_in_HSE06": {"point_group_within_0.04_Å": "m", "in_words": "One O lies between the sites, with 1 Si at 1.61 Å and 1 Ga at 1.95 Å. One Si has 1 O at 1.61 Å and 3 As at 2.37 to 2.51 Å, and lies 0.37 Å from a site of Ga, which in the perfect crystal has 4 neighbours at a mean 2.46 Å. A site of As, which in the perfect crystal has 4 neighbours at a mean 2.46 Å, is empty, with 2 Ga at 2.07 Å, 1 Ga at 2.32 Å and 1 Si at 2.39 Å from its middle. The host's other largest moves are Ga by 0.64 Å, Ga by 0.64 Å, Ga by 0.37 Å and As by 0.35 Å.", "nearest_atoms_Å": ["Si 0.73 -0.77 -0.77", "O 0.20 0.31 0.31", "Ga 0.68 1.65 1.65", "Ga -2.47 1.45 -0.50", "Ga -2.47 -0.51 1.45", "As 1.99 0.43 -2.38", "As 1.99 -2.38 0.43", "As -0.80 -2.17 -2.17", "As -1.03 3.07 -2.15"]}, "Bader_charges_and_volumes_in_HSE06": "O -1.57 e and 17.0 Å³; Si +1.96 e and 10.6 Å³", "elastic_dipole_eV": {"HSE06": [-0.6, -14.7, -14.7, 1.6, -1.8, -1.8], "DD-r²SCAN": [-0.4, -14.8, -14.8, 1.8, -1.8, -1.8], "r²SCAN": [-0.4, -14.3, -14.3, 1.7, -1.7, -1.7]}, "relaxation_volume_Å3": {"HSE06": -22.3, "DD-r²SCAN": -21.4, "r²SCAN": -21.4}, "slopes_of_the_formation_energy": {"meV_per_%_of_biaxial_strain": {"(0 0 1), (0 1 0)": {"HSE06": 28, "DD-r²SCAN": 26, "r²SCAN": 25}, "(1 0 0)": {"HSE06": 289, "DD-r²SCAN": 293, "r²SCAN": 282}}, "meV_per_%_of_strain_under_uniaxial_stress": {"[1 1 0], [1 0 1]": {"HSE06": 32, "DD-r²SCAN": 31, "r²SCAN": 30}, "[1 -1 0], [1 0 -1]": {"HSE06": -5, "DD-r²SCAN": -5, "r²SCAN": -5}, "[0 1 1]": {"HSE06": 126, "DD-r²SCAN": 126, "r²SCAN": 121}, "[0 1 -1]": {"HSE06": 158, "DD-r²SCAN": 162, "r²SCAN": 156}}}}], "levels": [{"transition": "(+2/0)", "above_the_valence_band_eV": {"HSE06": 0.62, "DD-r²SCAN": 0.55, "r²SCAN": 0.34}, "growth_of_its_distance_from_the_valence_band_meV_per_GPa": {"HSE06": -64, "DD-r²SCAN": -61, "r²SCAN": -62}, "growth_of_its_distance_from_the_conduction_band_meV_per_GPa": {"HSE06": 182, "DD-r²SCAN": 174, "r²SCAN": 172}}], "agreement_of_the_methods": "Each of the defect's volumes and slopes has 3 methods. Of the 15 that aren't close to zero, they agree on every sign, and their range is a median 6% of the largest size. They agree on the order of the charges' volumes.", "series_in_HSE06": {"hydrostatic_pressure": {"volume_change_%": [-1.5, 0.0, 1.5], "pressure_GPa": [1.12, 0.0, -1.04], "band_gap_eV": [1.413, 1.285, 1.158], "charge_+2": {"change_in_formation_energy_meV": [-15, 0, 8], "the_same_at_the_conduction_band_meV": [240, 0, -246], "mean_distance_from_Si_to_its_1_nearest_O_Å": [1.628, 1.627, 1.626], "mean_distance_from_O_to_its_1_nearest_Si_Å": [1.628, 1.627, 1.626]}, "charge_0": {"change_in_formation_energy_meV": [-157, 0, 143], "mean_distance_from_O_to_its_1_nearest_Si_Å": [1.613, 1.614, 1.614], "mean_distance_from_Si_to_its_1_nearest_O_Å": [1.613, 1.614, 1.614]}, "(+2/0)_above_the_valence_band_eV": [0.549, 0.62, 0.687]}, "biaxial_strain_on_(0 0 1)_unless_another_is_named": {"strain_%": [-2.0, -1.0, 0.0, 1.0, 2.0], "stress_GPa": [-2.67, -1.29, 0.0, 1.2, 2.32], "volume_change_per_unit_strain": 1.15, "band_gap_eV": [1.393, 1.343, 1.285, 1.115, 0.947], "rise_of_the_valence_top_beyond_its_mean_slope_meV": [83, 39, 0, 72, 139], "what_spin–orbit_coupling_would_add_to_that_rise_meV": [1, 0, 0, -30, -49], "charge_+2": {"plane": ["(0 0 1)", "(0 0 1)", null, "(0 1 0)", "(0 1 0)"], "change_in_formation_energy_meV": [-22, -7, 0, 110, 197], "the_same_at_the_conduction_band_meV": [193, 109, 0, -231, -479], "mean_distance_from_Si_to_its_1_nearest_O_Å": [1.626, 1.627, 1.627, 1.626, 1.624], "mean_distance_from_O_to_its_1_nearest_Si_Å": [1.626, 1.627, 1.627, 1.626, 1.624]}, "charge_0": {"plane": ["(1 0 0)", "(1 0 0)", null, "(0 0 1)", "(0 0 1)"], "change_in_formation_energy_meV": [-626, -301, 0, 24, 39], "mean_distance_from_O_to_its_1_nearest_Si_Å": [1.61, 1.612, 1.614, 1.613, 1.613], "mean_distance_from_Si_to_its_1_nearest_O_Å": [1.61, 1.612, 1.614, 1.613, 1.613]}, "(+2/0)_above_the_valence_band_eV": [0.318, 0.473, 0.62, 0.577, 0.541]}, "uniaxial_stress_along_[1 1 0]_unless_another_is_named": {"strain_%": [-1.0, 0.0, 1.0], "stress_GPa": [-1.25, 0.0, 1.19], "volume_change_per_unit_strain": 0.56, "band_gap_eV": [1.271, 1.285, 1.201], "rise_of_the_valence_top_beyond_its_mean_slope_meV": [60, 0, 34], "what_spin–orbit_coupling_would_add_to_that_rise_meV": [-25, 0, -7], "charge_+2": {"direction": ["[1 1 0]", null, "[0 1 1]"], "change_in_formation_energy_meV": [27, 0, 39], "the_same_at_the_conduction_band_meV": [-1, 0, -129], "mean_distance_from_Si_to_its_1_nearest_O_Å": [1.626, 1.627, 1.626], "mean_distance_from_O_to_its_1_nearest_Si_Å": [1.626, 1.627, 1.626]}, "charge_0": {"direction": ["[0 1 -1]", null, "[1 -1 0]"], "change_in_formation_energy_meV": [-164, 0, -9], "mean_distance_from_O_to_its_1_nearest_Si_Å": [1.613, 1.614, 1.613], "mean_distance_from_Si_to_its_1_nearest_O_Å": [1.613, 1.614, 1.613]}, "(+2/0)_above_the_valence_band_eV": [0.524, 0.62, 0.596]}}, "run_times": ["HSE06 relaxation and search for lower states of the perfect supercell, in the DFT code (256 atoms): 126 s on one H200.", "HSE06 relaxation and search for lower states, in the DFT code, 2 runs (256 atoms): 139 s each on one H100.", "HSE06 relaxations and searches for lower states under strain of the perfect supercell, in the DFT code, 2 runs (256 atoms): 252 to 480 s each on one H100.", "HSE06 relaxations and searches for lower states under strain of the perfect supercell, in the DFT code, 6 runs (256 atoms): 242 to 463 s each on one H200.", "HSE06 relaxations and searches for lower states under strain, in the DFT code, 2 runs (256 atoms): 1,061 to 1,066 s each on one H100.", "r²SCAN relaxation and search for lower states of the perfect supercell, in the DFT code (256 atoms): 332 s on 32 vCPUs (AMD EPYC).", "r²SCAN relaxation, in the DFT code, 2 runs (256 atoms): 281 to 320 s each on 32 vCPUs (AMD EPYC 9755).", "DD-r²SCAN relaxation and search for lower states of the perfect supercell, in the DFT code (256 atoms): 180 s on one H100.", "DD-r²SCAN relaxation and search for lower states, in the DFT code, 2 runs (256 atoms): 165 to 170 s each on one H100.", "r²SCAN relaxation and search for lower states, in the DFT code, 2 runs (256 atoms): 694 to 746 s each on 32 vCPUs (AMD EPYC 9755)."]}